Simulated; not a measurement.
{"formula": "VRh3Zn2", "space_group": "Cmmm", "property": "plasma frequency and Fermi velocity", "method": {"name": "r²SCAN", "program": "The DFT code and BoltzTraP2 26.3.1", "known_error": "In our tests on 28 metals, its plasma frequencies missed the measured ones by 13% in the median and were mostly too high, most of all in the magnets Fe and FeSn, at 1.7 and 2.6 times the measured."}, "notes": ["BoltzTraP2 interpolated the bands from 1530 irreducible k-points. The sums over the Fermi surface are at 300 K, without spin–orbit coupling. The plasma frequency is Drude's, unscreened. All electrons are taken to have one mean free path λ, which isn't calculated. Correlations that make electrons heavier are left out."], "values": {"plasma_frequency_eV": 2.1, "rms_fermi_velocity_1e5_m_per_s": 2.41, "resistivity_times_mean_free_path_1e-16_ohm_m2": 32.0, "lowest_plasma_frequency_eV": 1.9, "highest_plasma_frequency_eV": 2.26, "resistivity_times_mean_free_path_along_best_axis_1e-16_ohm_m2": 25.9, "resistivity_times_mean_free_path_along_worst_axis_1e-16_ohm_m2": 45.6}, "structure": {"cell": {"a": 4.233, "b": 12.722, "c": 5.955}, "sites": [["V", "4i", 0, 0.1589, 0], ["Rh", "4k", 0, 0, 0.2503], ["Rh", "8n", 0, 0.3298, 0.2389], ["Zn", "2b", 0.5, 0, 0], ["Zn", "2c", 0.5, 0, 0.5], ["Zn", "4j", 0, 0.1682, 0.5]], "relaxed_in": "r²SCAN", "starting_structure": "a guess, made by putting other elements into another crystal's structure, and relaxing or resizing it with learned potentials"}, "ground_state": {"method": "r²SCAN", "program": "dft", "energy_above_hull_meV_per_atom": 0, "magnetic_order": "none"}, "notes_on_the_results": {"notes": ["The plasma frequency is 2.26 eV along a, 2.12 along b and 1.90 along c, with a root mean square of 2.10. On their own k-mesh, these sums have 0.39 states per eV and atom at the Fermi level.", "The resistivity times λ is 25.9 × 10⁻¹⁶ Ω m² along a, 30.1 along b and 45.6 along c, with a harmonic mean of 32.0."]}, "run_times": {"this_property": ["r²SCAN single point with band energies, 8 runs (12 atoms, 270 k-points): from 9 s (bands at 99 k-points) to 21 s (bands at 320 k-points) on 16 vCPUs (AMD EPYC), summing to 2.1 min.", "BoltzTraP2, band interpolation and Boltzmann transport, 4 runs (12 atoms, 10 bands): from 5 s (99 irreducible k-points) to 17 s (1,530 irreducible k-points) on 4 vCPUs, summing to 34 s.", "Together these used 35 vCPU-minutes."]}}